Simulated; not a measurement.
{"formula": "Lu5In3O", "space_group": "I4/mcm", "property": "Bader charges", "method": {"name": "r²SCAN, with Bader's analysis of the density", "program": "our DFT code", "known_error": "In our tests on over 100 crystals, our DFT code's and VASP's mean charges of an element differed by 0.01 e in the median, and by about 0.3 e at most, in perchlorates, where our DFT code's match a calculation with all the electrons."}, "notes": ["Sites are numbered by element in the order of the structure's list, and are given only where an element's atoms differ by 0.05 e or more.", "A Bader charge is not an oxidation state: in a salt it's usually smaller, and in an alloy it also counts how the atoms share the space.", "Our own script averages the atoms' charges, and gives any maximum of the density on a bond between two like atoms of a non-metal or metalloid to those atoms.", "Electrons between the atoms, as in an electride, count as an atom's unless the density has a maximum there."], "structure": {"cell": {"a": 7.838, "c": 14.083}, "sites": [["Lu", "4c", 0, 0, 0], ["Lu", "16l", 0.1543, 0.6543, 0.1534], ["In", "4a", 0, 0, 0.25], ["In", "8h", 0.3662, 0.8662, 0], ["O", "4b", 0, 0.5, 0.25]], "relaxed_in": "r²SCAN", "starting_structure": "a guess, made by putting other elements into another crystal's structure, and relaxing or resizing it with learned potentials"}, "values": {"mean_charges_e": {"Lu": 1.52, "In": -2.03, "O": -1.49}, "charges_of_unlike_sites_e": {"Lu1": 1.42, "Lu2": 1.54, "In1": -2.28, "In2": -1.91}, "mean_basin_volumes_Å3": {"Lu": 17.7, "In": 38.1, "O": 13.5}}, "ground_state": {"method": "r²SCAN", "program": "our DFT code", "energy_above_hull_meV_per_atom": 0, "magnetic_order": "none"}, "run_times": {"this_property": ["Our DFT code, r²SCAN single point with Bader charges (18 atoms, 200 k-points): 26 s on 16 vCPUs (AMD EPYC)."]}}